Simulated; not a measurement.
{"property": "nucleation of a metal on a surface: a small cluster, flat against heaped", "metal": "Cu", "atoms": 3, "substrate": "α-cristobalite SiO₂(101) with 4.9 Cl per nm²", "series": ["Cu clusters on α-cristobalite SiO₂(101) with 4.9 Cl per nm², by the number of atoms", "Clusters of 3 atoms on α-cristobalite SiO₂(101) with 4.9 Cl per nm², by the metal", "Clusters of 3 Cu atoms, by the substrate"], "slab": "The slab was cut from the bulk crystal, with two sheets of tetrahedra. Its lowest layers are held at the bulk's places, and their cut bonds are capped with H. Its top was annealed with the learned potential PET-MAD-S 1.6, and r²SCAN+rVV10 then chose among several forms. Its cell has 104 atoms.", "method": "Plane-wave PAW DFT, with a dipole correction, a 2×2 k-mesh and 0.03 eV of Gaussian smearing, from which the energies are extrapolated to none. r²SCAN+rVV10 (cutoff 570 eV) chose the structures. PBEsol (510 eV) and rev-vdW-DF2 (510 eV) relaxed those again wherever they give a value, with no wider search. All are on r²SCAN+rVV10's lattice. In the DFT code each final energy had a search for lower electronic states with collinear spins, which doesn't try every magnetic order. There is no spin–orbit, zero-point or thermal term, and no vibrations were calculated. The free atom is in each method's lowest state, which needn't be the real atom's.", "search": "The learned potentials PET-MAD-S v1.6.0 and PET-OMat-S v1.0.0 (with D3) and a third one relaxed 370 random, grown and altered starts, and any that split or came within 4.3 Å of its periodic image was dropped. r²SCAN+rVV10 at 450 eV on a 1×1 k-mesh shifted off Γ began to relax 18 of their low structures, and went on with 13, of which 6 had the full settings. A potential also chose some of the relaxations' steps, but every structure here ends on DFT's own forces (at most 0.06 eV/Å, or 0.08 in the other relaxed methods).", "definitions": "A cluster is heaped if an atom sits on top of others, or stands over 1.2 Å above one and clearly further from the slab, so an upright one counts. Any other is called flat, and can be tilted, puckered or even three-dimensional. Either may be a saddle. One under which a bond of the slab has parted counts apart, as reacted. Reactions, alloying and defects weren't searched for. But for their difference, the energies are of the lower of flat and heaped, and a positive binding is a gain.", "known_errors": "This method missed our own marks against measurements. In r²SCAN+rVV10, dimers' binding on metals had a median error of 47% (0.09 eV; always guessing the measured median gives 34%), too strong in 6 of 14, with the right sign in 10 of 11 changes over 0.1 eV. Lone atoms' binding, nearly all on metals, had a median error of 26% (0.53 eV; always guessing the measured median gives 15%), too strong in 21 of 26, with the right sign in 48 of 62 changes over 0.1 eV. Whether the flat cluster of six is the lower gave the observed wetting in 50 of 59 pairs, and wrongly said 'wets' in 9 and 'does not wet' in 0, while guessing that metals alone are wetted gets 50. No nitride, silica or passivated face was among these. A search of twice the effort from another seed, on 25 random pairs of this sort, ended over 0.1 eV lower for 8 of 129 structures and as much higher for 1 (by at most 1.2 eV, or 11% of that one's binding against free atoms). It found 6 forms that the first hadn't, and missed 3. With a denser mesh (and a metal one layer thicker) or a wider sheet, the binding per atom of 12 clusters of four against free atoms moved by at most 0.09 eV (2%). Heaped less flat moved by at most 0.11 eV (10% of its mean size), but for one case whose new search missed the lowest heap, by 2.0 eV.", "energies_eV": {"heaped less flat, for the whole cluster (positive if flat is lower)": {"r²SCAN+rVV10": -0.64, "rev-vdW-DF2": -0.46}, "binding per atom, against lone adatoms": {"r²SCAN+rVV10": 1.46, "rev-vdW-DF2": 1.31}, "binding of the last atom, against a lone adatom": {"r²SCAN+rVV10": 1.62, "rev-vdW-DF2": 1.39}, "energy per atom over the bulk metal": {"r²SCAN+rVV10": 2.38, "rev-vdW-DF2": 2.11}, "binding per atom, against free atoms": {"r²SCAN+rVV10": 1.75, "rev-vdW-DF2": 1.49}}, "agreement_on_the_sign": {"heaped less flat, for the whole cluster (positive if flat is lower)": "all 2 methods agree", "binding per atom, against lone adatoms": "all 2 methods agree"}, "changes_of_form": ["In PBEsol the heaped cluster reacted with the surface.", "Of the flat structures that r²SCAN+rVV10 followed, 9 became heaped. So the one that is given may be barely stable, or a saddle."], "structures_in_r²SCAN+rVV10": {"surface_cell_ang": [[12.86, 0.0], [-2.05, 12.69]], "flat": {"shape": "planar", "raised_atoms": 0, "distances_between_neighbours_ang": [2.27, 2.27], "each_atom's_nearest_in_the_slab_ang": ["Cl 2.42", "Cl 2.42", "Cl 3.47"], "heights_over_the_clean_slab's_highest_atom_but_H_ang": [0.44, 0.48, 1.21], "largest_move_of_a_slab_atom_but_H_ang": 0.2, "bader_charge_e": 0.05, "atoms'_Hirshfeld_moments_muB": [0.3, 0.3, 0.3], "moment_of_the_cell_muB": 1.0, "highest_filled_and_lowest_empty_level_on_the_mesh_from_the_vacuum_eV": [-4.22, -3.53], "binding_within_the_cluster_lifted_off_and_frozen_eV": 3.61, "binding_of_that_frozen_cluster_to_the_slab_eV": 1.01, "distance_to_its_periodic_image_ang": 8.6, "atoms_from_its_middle_ang": ["Cu 2.13 -0.22 -0.27", "Cu -2.14 0.13 -0.23", "Cu 0.01 0.09 0.50"], "nearest_slab_atoms_ang": ["Cl 4.38 -0.40 -1.12", "Cl -4.52 0.14 -0.68", "O 0.60 -1.47 -2.60", "O -3.11 1.78 -2.60", "O 1.70 0.89 -3.20", "O -2.01 -1.52 -3.03", "Si -4.40 0.83 -2.61"]}, "heaped": {"shape": "planar", "raised_atoms": 1, "distances_between_neighbours_ang": [2.25, 2.32, 2.32], "each_atom's_nearest_in_the_slab_ang": ["Cl 2.25", "Cl 3.60", "Cl 2.26"], "heights_over_the_clean_slab's_highest_atom_but_H_ang": [0.3, 2.08, 0.56], "largest_move_of_a_slab_atom_but_H_ang": 0.25, "bader_charge_e": 0.05, "atoms'_Hirshfeld_moments_muB": [-0.1, -0.5, -0.1], "moment_of_the_cell_muB": -1.0, "highest_filled_and_lowest_empty_level_on_the_mesh_from_the_vacuum_eV": [-3.69, -2.71], "binding_within_the_cluster_lifted_off_and_frozen_eV": 3.97, "binding_of_that_frozen_cluster_to_the_slab_eV": 1.29, "distance_to_its_periodic_image_ang": 10.9, "atoms_from_its_middle_ang": ["Cu 0.68 0.89 -0.68", "Cu -0.71 0.35 1.10", "Cu 0.03 -1.24 -0.42"], "nearest_slab_atoms_ang": ["Cl 1.83 2.66 -1.47", "Cl 0.10 -3.43 -0.96", "Si 0.43 -2.66 -2.85", "O -0.84 -1.81 -3.36", "Si 1.91 1.88 -3.39", "O 1.84 -1.90 -2.90", "O 0.43 1.58 -3.95"]}}, "lone_adatom": {"binding_against_the_free_atom_eV": {"r²SCAN+rVV10": 0.3, "PBEsol": 0.16, "rev-vdW-DF2": 0.19}, "in_r²SCAN+rVV10": {"each_atom's_nearest_in_the_slab_ang": ["O 3.03, O 3.14, Cl 3.32, Cl 3.34, O 3.35, Cl 3.40"], "heights_over_the_clean_slab's_highest_atom_but_H_ang": [0.16], "largest_move_of_a_slab_atom_but_H_ang": 0.03, "bader_charge_e": 0.07, "atoms'_Hirshfeld_moments_muB": [0.8], "moment_of_the_cell_muB": 1.0, "highest_filled_and_lowest_empty_level_on_the_mesh_from_the_vacuum_eV": [-4.65, -3.28]}}, "free_atom's_unpaired_electrons": {"r²SCAN+rVV10": 1.0, "PBEsol": 1.0, "rev-vdW-DF2": 1.0, "HSE06+D3(BJ)": 1.0}, "bulk_metal_cohesive_energy_eV": {"r²SCAN+rVV10": 4.14, "PBEsol": 4.08, "rev-vdW-DF2": 3.6}, "clean_slab_in_r²SCAN+rVV10": {"band_edges_from_the_vacuum_on_a_2x2_mesh_through_Gamma_eV": [-8.56, -1.8]}, "other_runs": "Those of the lone adatom, the clean slab and the other references are in this pair's record of two atoms, and each smaller cluster's in its own.", "run_times": ["relaxations with a learned potential, and not DFT, 4 runs (107 atoms): 1 to 15 s each on one shared H100.", "search for a cluster's structures on the learned potential PET-MAD-S v1.6.0 (107 atoms): 400 s on 8 vCPUs (Intel Xeon).", "search for a cluster's structures on the learned potential PET-OMat-S v1.0.0 (107 atoms): 426 s on 8 vCPUs (Intel Xeon).", "r²SCAN+rVV10 points of a first look at a cluster, in the DFT code, 9 runs (107 atoms): 144 to 307 s each on 8 vCPUs (AMD EPYC 9755, Intel Xeon).", "r²SCAN+rVV10 points of a first look at a cluster (first steps chosen on PET-MAD-S v1.6.0, corrected to them), in the DFT code, 4 runs (107 atoms): 181 to 261 s each on 8 vCPUs (AMD EPYC 9755, Intel Xeon).", "r²SCAN+rVV10 points of a first look at a cluster (first steps chosen on PET-OMat-S v1.0.0, corrected to them), in the DFT code, 5 runs (107 atoms): 148 to 310 s each on 8 vCPUs (AMD EPYC, AMD EPYC 9755, Intel Xeon).", "r²SCAN+rVV10 points that relax a cluster (first steps chosen on PET-MAD-S v1.6.0, corrected to them), in the DFT code, 2 runs (107 atoms): 583 to 699 s each on 8 vCPUs (Intel Xeon).", "r²SCAN+rVV10 points that relax a cluster (first steps chosen on PET-OMat-S v1.0.0, corrected to them), in the DFT code, 4 runs (107 atoms): 300 to 499 s each on 8 vCPUs (AMD EPYC, Intel Xeon).", "r²SCAN+rVV10 points that relax a cluster, in the DFT code, 7 runs (107 atoms): 233 to 1,146 s each on 8 vCPUs (AMD EPYC 9755, Intel Xeon).", "r²SCAN+rVV10 points that relax a cluster, with the search for lower states, in the DFT code, 6 runs (107 atoms): 445 to 2,212 s each on 16 vCPUs (AMD EPYC, Intel Xeon).", "r²SCAN+rVV10 points that relax a cluster, with the search for lower states (first steps chosen on PET-OMat-S v1.0.0, corrected to them), in the DFT code (107 atoms): 509 s on 16 vCPUs (Intel Xeon 6975P-C).", "PBEsol points that relax a cluster, with the search for lower states, in the DFT code, 2 runs (107 atoms): 256 to 803 s each on 16 vCPUs (Intel Xeon, Intel Xeon 6975P-C).", "rev-vdW-DF2 points that relax a cluster, with the search for lower states, in the DFT code (107 atoms): 706 s on 16 vCPUs (Intel Xeon).", "r²SCAN+rVV10 single points of a cluster lifted off its slab, with the search for lower states, in the DFT code, 2 runs (3 atoms): 75 to 93 s each on 8 vCPUs (AMD EPYC 9755, Intel Xeon).", "PBEsol points that relax a cluster, with the search for lower states (first steps chosen on PET-OMat-S v1.0.0, corrected to them), in the DFT code (107 atoms): 809 s on 16 vCPUs (Intel Xeon 6975P-C).", "rev-vdW-DF2 points that relax a cluster, with the search for lower states (first steps chosen on PET-OMat-S v1.0.0, corrected to them), in the DFT code (107 atoms): 201 s on 16 vCPUs (Intel Xeon)."]}